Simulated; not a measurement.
{"material": "R-3m PtTe(0001) on Pnnm FeSe₂(010)", "family": "metals on semiconductors and insulators", "design": {"substrate": "FeSe2", "film": "PtTe", "fit": 1}, "method": "One abrupt interface between two stoichiometric slabs in vacuum, at 0 K, with the film strained to the substrate. Indices are on the axes of each space group's standard setting. Each crystal was relaxed beforehand in r²SCAN+rVV10 in VASP. The learned potential PET-MAD ranked its faces and endings, and with D3 chose the arrangement, and but for magnetic metals and some other magnets set the film's thinning and inner displacements and each slab's far face, which DFT holds as they are. r²SCAN+rVV10 in our DFT code (PAW, 480 eV, dipole correction) relaxed up to 6 Å on each side of the interface, and the same atoms of each slab alone, for up to three pairs of endings. The values are those of the pair with the highest work of separation less the cost of its two cuts, which is the potential's less what the bare slabs gain in DFT. Band edges are those of the unstrained bulk crystals in HSE06, plus any spin–orbit shift, lined up by the atoms' potentials in each slab's middle, and followed to the interface along any field there. The spin–orbit shifts of FeSe₂ are from r²SCAN in VASP.", "check_against_measurements": {"summary": "The barriers were compared with published measurements on 249 pairs, whatever face was measured and with a pair's two barriers related by its measured gap, and were 0.45 eV off for electrons and 0.53 for holes (root mean square), with the largest misses on wide gaps. Their differences between two substrates under one metal beat predicting none, though for electrons only narrowly without the gaps of over 5 eV, but those between two metals on one substrate didn't: they were 0.44 eV off against 0.38, though 70% of those measured at 0.2 eV or more had the right sign. The works were compared with those of 62 pairs, mostly from liquid drops on ceramics or glass and then raised by 28% (the median by which the solid metals' calculated surface energies exceed their liquids' measured surface tensions), and were 0.76 J/m² too high on average, most of all on nitrides, SiC and diamond, and their differences were worse than predicting none (1.04 against 0.54 J/m²). The dipole is unchecked. Where two metals' barriers were calculated to differ by 0.65 eV or more, the measured difference was typically a third of that, so a ranking of metals is the calculation's, and may not hold in real contacts. The 25 electron barriers that were calculated at 0.6 eV or less, with 1.5 eV or more for holes, were 0.5 eV too low on average. About a fifth of the library was added after this comparison: most of its magnets, ordered alloys and semimetals, every crystal of over 24 atoms, and those with Pr, Nd or a noble gas. Eleven electron barriers with those metals, seven of them Cr's, were then 0.77 eV off, or 0.43 without Cr on BN, which was 2.2 eV too low. Three more were stopped unfinished.", "properties": {"electron barrier": {"bar": "missed, with an error in a change of substrate of 0.63 eV, against a bar of 0.40 and 1.31 for predicting no change", "least_change_taken_as_resolved": "0.65 eV"}, "hole barrier": {"bar": "missed, with an error in a change of substrate of 0.80 eV, against a bar of 0.40 and 1.71 for predicting no change", "least_change_taken_as_resolved": "0.8 eV"}}, "failed": {"a barrier's change between two metals on one substrate": "an error of 0.44 eV, against a bar of 0.40 and 0.38 for predicting no change", "work of separation": "an error in a change of 1.04 J/m², against a bar of 0.45 and 0.54 for predicting no change"}}, "known_limit": "Against measurements of liquid metals on crystals with a gap, this method's works of separation did worse than predicting no change. They are those of ideal, clean faces, and can be many times the measured ones, above all on diamond, SiC and nitrides.", "warnings": ["Nothing tests how far the two crystals would react in time, or whether this interface could be grown. Other faces, endings or oxygen contents can give very different values."], "caution": "Some of these results are doubtful; see the notes after them.", "substrate": {"formula": "FeSe2", "space_group": "Pnnm", "lattice_lengths_A": [4.77, 5.745, 3.572], "face": "(010)", "cells_in_the_ending": 1, "outer_planes_before_relaxing": "Se, Fe at 0.8 Å, Se at 1.5 Å, Se at 2.9 Å", "on_the_relaxed_bare_face": "each element's outermost atom lies at a depth of 0.0 Å for Se and 0.9 Å for Fe", "hse06_gap_eV": 1.55, "r2scan_rvv10_gap_without_spin_orbit_coupling_eV": 0.79, "spin_orbit_coupling_included": true, "bare_ionisation_energy_eV": 5.53, "bare_electron_affinity_eV": 3.98}, "film": {"formula": "PtTe", "space_group": "R-3m", "lattice_lengths_A": [3.96, 3.96, 20.328], "face": "(0001)", "cells_in_the_ending": 1, "outer_planes_before_relaxing": "Te, Pt at 1.2 Å, Pt at 2.7 Å", "on_the_relaxed_bare_face": "each element's outermost atom lies at a depth of 0.0 Å for Te and 1.2 Å for Pt", "note": "The lattice lengths are the unstrained crystal's, and the bare levels the strained film's.", "bare_work_function_eV": 4.75}, "fit": "5 cells of PtTe(0001) on 4 of FeSe₂(010), with [10-10] along [001], in 68.2 Å² and 136 atoms; the film is strained by +4.2% and −3.6% in the plane and +0.3% along its normal", "values": {"electron_barrier_eV": 1.05, "hole_barrier_eV": 0.5, "work_of_separation_J_per_m2": 0.56, "shortest_distance_across_A": 3.05, "interface_dipole_eV": -0.28}, "standard_errors": {"electron_barrier_eV": 0.2, "hole_barrier_eV": 0.2, "interface_dipole_eV": 0.2}, "definitions": {"electron_barrier_eV": "The substrate's conduction edge less the Fermi level.", "hole_barrier_eV": "The Fermi level less the substrate's valence edge.", "work_of_separation_J_per_m2": "The energy to part the interface into two relaxed slabs, with the film still strained.", "shortest_distance_across_A": "The shortest distance between an atom of the substrate and one of the film.", "interface_dipole_eV": "How far joining raises the film's levels against the substrate's, from where a common vacuum level puts them.", "standard_errors": "Rough allowances for tied endings, a field in a slab, charge in r²SCAN's bands or a semimetal's gap on the k-mesh. They aren't statistical, and leave out the method's own error."}, "search": ["the learned potential PET-MAD, with D3's dispersion, relaxed 32 placings, and has a work of separation of 0.59 J/m² for this one", "FeSe₂ ends, before relaxing and in one cell of its face, in Se, Fe at 0.8 Å, Se at 1.5 Å, Se at 2.9 Å", "PtTe ends, before relaxing and in one cell of its face, in Te, Pt at 1.2 Å, Pt at 2.7 Å"], "other_endings": [], "bonding": "shortest distance across 3.05 Å (Te–Fe, the film's atom first); contacts within 1.17 times their covalent radii and 0.7 Å of both atoms' shortest: Te–Fe 1.5 per nm² at 3.05 Å", "structure": {"cell_A": [[-7.143, 0.0, 0.0], [-3.572, -9.541, 0.0], [0.0, 0.0, 48.0]], "symbols": "Se Fe Se Se Fe Se Se Fe Se Se Fe Se Se Fe Se Se Fe Se Se Fe Se Se Fe Se Se Fe Se Se Fe Se Se Fe Se Se Fe Se Se Fe Se Se Fe Se Se Fe Se Se Fe Se Se Fe Se Se Fe Se Se Fe Se Se Fe Se Se Fe Se Se Fe Se Se Fe Se Se Fe Se Se Fe Se Se Fe Se Se Fe Se Se Fe Se Se Fe Se Se Fe Se Se Fe Se Se Fe Se Te Pt Pt Te Te Pt Pt Te Te Pt Pt Te Te Pt Pt Te Te Pt Pt Te Te Pt Pt Te Te Pt Pt Te Te Pt Pt Te Te Pt Pt Te Te Pt Pt Te", "substrate_atoms": 96, "positions_from_the_learned_potential_A": [[-7.14, -1.03, 6.65], [-5.36, -2.29, 7.55], [-7.14, -3.75, 8.12], [-5.36, -1.35, 9.55], [-7.14, -4.78, 10.31], [-5.36, -3.4, 11.06], [-7.14, -1.02, 12.42], [-5.36, -2.39, 13.17], [-7.14, -3.75, 13.92], [-5.36, -1.37, 15.3], [-7.14, -4.77, 16.05], [-5.36, -3.4, 16.8], [-7.14, -1.02, 18.17], [-5.36, -2.39, 18.92], [-7.14, -3.75, 19.67], [-5.36, -1.37, 21.04], [-7.14, -4.77, 21.79], [-5.36, -3.4, 22.54], [-7.14, -1.02, 23.92], [-5.36, -2.39, 24.66], [-7.14, -3.75, 25.42], [-5.34, -1.35, 26.82], [-7.13, -4.67, 27.49], [-5.32, -3.38, 28.26], [-3.57, -1.03, 6.65], [-1.79, -2.29, 7.55], [-3.57, -3.75, 8.12], [-1.79, -1.35, 9.55], [-3.57, -4.78, 10.31], [-1.79, -3.4, 11.06], [-3.57, -1.02, 12.42], [-1.79, -2.39, 13.17], [-3.57, -3.75, 13.92], [-1.79, -1.37, 15.3], [-3.57, -4.77, 16.05], [-1.79, -3.4, 16.8], [-3.57, -1.02, 18.17], [-1.79, -2.39, 18.92], [-3.57, -3.75, 19.67], [-1.79, -1.37, 21.04], [-3.57, -4.77, 21.79], [-1.79, -3.4, 22.54], [-3.57, -1.02, 23.9], [-1.78, -2.39, 24.66], [-3.57, -3.75, 25.4], [-1.79, -1.35, 26.83], [-3.57, -4.72, 27.43], [-1.82, -3.42, 28.23], [-7.14, -5.8, 6.65], [-5.36, -7.06, 7.55], [-7.14, -8.52, 8.12], [-5.36, -6.13, 9.55], [-3.57, -0.01, 10.31], [-5.36, -8.17, 11.06], [-7.14, -5.79, 12.42], [-5.36, -7.16, 13.17], [-7.14, -8.52, 13.92], [-5.36, -6.14, 15.3], [-3.57, 0.0, 16.05], [-5.36, -8.17, 16.8], [-7.14, -5.79, 18.17], [-5.36, -7.16, 18.92], [-7.14, -8.52, 19.67], [-5.36, -6.14, 21.04], [-3.57, 0.0, 21.79], [-5.36, -8.17, 22.54], [-7.14, -5.78, 23.92], [-5.36, -7.16, 24.66], [-7.14, -8.51, 25.38], [-5.36, -6.13, 26.82], [-7.13, -9.45, 27.4], [-5.37, -8.16, 28.23], [-3.57, -5.8, 6.65], [-8.93, -7.06, 7.55], [-3.57, -8.52, 8.12], [-8.93, -6.13, 9.55], [-7.14, -0.01, 10.31], [-8.93, -8.17, 11.06], [-3.57, -5.79, 12.42], [-8.93, -7.16, 13.17], [-3.57, -8.52, 13.92], [-8.93, -6.14, 15.3], [0.0, 0.0, 16.05], [-8.93, -8.17, 16.8], [-3.57, -5.79, 18.17], [-8.93, -7.16, 18.92], [-3.57, -8.52, 19.67], [-8.93, -6.14, 21.04], [0.0, 0.0, 21.79], [-8.93, -8.17, 22.54], [-3.57, -5.79, 23.91], [-8.92, -7.16, 24.66], [-3.57, -8.52, 25.43], [-8.92, -6.13, 26.84], [-3.56, -9.48, 27.5], [-8.91, -8.19, 28.26], [-5.14, -8.27, 41.35], [-3.87, -6.36, 40.13], [-9.75, -8.27, 38.65], [-8.48, -6.36, 37.4], [-3.73, -6.34, 34.67], [-9.58, -8.26, 33.47], [-4.7, -8.27, 31.95], [-3.48, -6.32, 30.64], [-5.14, -0.64, 41.35], [-7.44, -8.27, 40.13], [-2.61, -0.64, 38.65], [-4.91, -8.27, 37.4], [-7.28, -8.29, 34.69], [-2.45, -0.64, 33.39], [-4.82, -0.65, 31.98], [-7.06, -8.29, 30.88], [-5.14, -4.45, 41.35], [-3.87, -2.54, 40.13], [-2.61, -4.45, 38.65], [-1.34, -2.54, 37.4], [-3.72, -2.53, 34.68], [-2.46, -4.43, 33.42], [-4.76, -4.47, 31.95], [-3.5, -2.51, 30.79], [-1.57, -2.54, 41.35], [-0.29, -0.63, 40.13], [-6.18, -2.54, 38.65], [-4.91, -0.64, 37.4], [-7.3, -0.65, 34.66], [-6.02, -2.58, 33.44], [-1.17, -2.56, 31.93], [-7.07, -0.65, 30.62], [-8.71, -6.36, 41.35], [-7.44, -4.45, 40.13], [-6.18, -6.36, 38.65], [-4.91, -4.45, 37.4], [-7.3, -4.48, 34.67], [-6.01, -6.39, 33.41], [-8.37, -6.36, 31.99], [-7.07, -4.54, 30.7]], "relaxed_positions_A": [[-7.14, -1.03, 6.65], [-5.36, -2.29, 7.55], [-7.14, -3.75, 8.12], [-5.36, -1.35, 9.55], [-7.14, -4.78, 10.31], [-5.36, -3.4, 11.06], [-7.14, -1.02, 12.42], [-5.36, -2.39, 13.17], [-7.14, -3.75, 13.92], [-5.36, -1.37, 15.3], [-7.14, -4.77, 16.05], [-5.36, -3.4, 16.8], [-7.14, -1.02, 18.17], [-5.36, -2.39, 18.92], [-7.14, -3.75, 19.67], [-5.36, -1.37, 21.04], [-7.14, -4.77, 21.79], [-5.36, -3.4, 22.54], [-7.14, -1.02, 23.92], [-5.36, -2.39, 24.66], [-7.14, -3.74, 25.42], [-5.35, -1.35, 26.81], [-7.13, -4.68, 27.5], [-5.31, -3.39, 28.25], [-3.57, -1.03, 6.65], [-1.79, -2.29, 7.55], [-3.57, -3.75, 8.12], [-1.79, -1.35, 9.55], [-3.57, -4.78, 10.31], [-1.79, -3.4, 11.06], [-3.57, -1.02, 12.42], [-1.79, -2.39, 13.17], [-3.57, -3.75, 13.92], [-1.79, -1.37, 15.3], [-3.57, -4.77, 16.05], [-1.79, -3.4, 16.8], [-3.57, -1.02, 18.17], [-1.79, -2.39, 18.92], [-3.57, -3.75, 19.67], [-1.79, -1.37, 21.04], [-3.57, -4.77, 21.79], [-1.79, -3.4, 22.54], [-3.57, -1.02, 23.91], [-1.78, -2.39, 24.67], [-3.57, -3.75, 25.4], [-1.79, -1.35, 26.82], [-3.57, -4.74, 27.44], [-1.83, -3.45, 28.24], [-7.14, -5.8, 6.65], [-5.36, -7.06, 7.55], [-7.14, -8.52, 8.12], [-5.36, -6.13, 9.55], [-3.57, -0.01, 10.31], [-5.36, -8.17, 11.06], [-7.14, -5.79, 12.42], [-5.36, -7.16, 13.17], [-7.14, -8.52, 13.92], [-5.36, -6.14, 15.3], [-3.57, 0.0, 16.05], [-5.36, -8.17, 16.8], [-7.14, -5.79, 18.17], [-5.36, -7.16, 18.92], [-7.14, -8.52, 19.67], [-5.36, -6.14, 21.04], [-3.57, 0.0, 21.79], [-5.36, -8.17, 22.54], [-7.14, -5.79, 23.91], [-5.36, -7.16, 24.66], [-7.14, -8.51, 25.38], [-5.37, -6.12, 26.81], [-7.14, -9.48, 27.41], [-5.37, -8.16, 28.23], [-3.57, -5.8, 6.65], [-8.93, -7.06, 7.55], [-3.57, -8.52, 8.12], [-8.93, -6.13, 9.55], [-7.14, -0.01, 10.31], [-8.93, -8.17, 11.06], [-3.57, -5.79, 12.42], [-8.93, -7.16, 13.17], [-3.57, -8.52, 13.92], [-8.93, -6.14, 15.3], [0.0, 0.0, 16.05], [-8.93, -8.17, 16.8], [-3.57, -5.79, 18.17], [-8.93, -7.16, 18.92], [-3.57, -8.52, 19.67], [-8.93, -6.14, 21.04], [0.0, 0.0, 21.79], [-8.93, -8.17, 22.54], [-3.57, -5.79, 23.91], [-8.93, -7.16, 24.67], [-3.57, -8.52, 25.43], [-8.91, -6.13, 26.83], [-3.56, -9.5, 27.54], [-8.91, -8.2, 28.27], [-5.28, -8.31, 41.38], [-4.0, -6.4, 40.16], [-9.89, -8.31, 38.67], [-8.61, -6.4, 37.43], [-3.72, -6.34, 34.64], [-9.59, -8.27, 33.47], [-4.68, -8.28, 31.91], [-3.49, -6.3, 30.6], [-5.28, -0.68, 41.38], [-7.57, -8.31, 40.16], [-2.74, -0.68, 38.67], [-5.04, -8.31, 37.43], [-7.28, -8.3, 34.7], [-2.47, -0.64, 33.35], [-4.88, -0.64, 31.94], [-7.06, -8.29, 30.9], [-5.28, -4.5, 41.38], [-4.0, -2.59, 40.16], [-2.74, -4.5, 38.67], [-1.47, -2.59, 37.43], [-3.72, -2.53, 34.68], [-2.45, -4.42, 33.41], [-4.77, -4.48, 31.94], [-3.51, -2.5, 30.81], [-1.7, -2.59, 41.38], [-0.43, -0.68, 40.16], [-6.32, -2.59, 38.67], [-5.04, -0.68, 37.43], [-7.33, -0.66, 34.62], [-6.02, -2.58, 33.43], [-1.15, -2.56, 31.89], [-7.1, -0.65, 30.51], [-8.85, -6.4, 41.38], [-7.57, -4.5, 40.16], [-6.32, -6.41, 38.67], [-5.04, -4.5, 37.43], [-7.29, -4.49, 34.65], [-6.03, -6.41, 33.41], [-8.4, -6.36, 31.98], [-7.06, -4.56, 30.68]], "largest_force_eV_per_A": 0.054}, "notes_on_the_results": {"warnings": ["Alone, the slab of FeSe₂ has states deep in its gap, as a face that isn't fully reconstructed does. Its bare levels, the dipole and the work may therefore be far from a real surface's, and so may the line-up where the crystals hardly bond.", "The Fermi level has reached r²SCAN's own valence band, whose carriers hold it back, so the barriers are less sure. The edges are read just behind the relaxed atoms.", "The comparison with measurements had no search of the whole zone, and took every spin–orbit shift from r²SCAN, so it doesn't test how the edges of FeSe₂ are found here."]}, "run_times": ["structure search with the learned potential PET-MAD and D3 (136 atoms): 222 s on 16 vCPUs (AMD EPYC).", "r²SCAN+rVV10 potentials and edges of a bulk crystal in our DFT code (6 atoms): 6 s on 16 vCPUs (AMD EPYC).", "HSE06 band edges of a bulk crystal in our DFT code (6 atoms): 12 s on 16 vCPUs (AMD EPYC).", "r²SCAN+rVV10 relaxation of a slab in our DFT code, 3 runs (40 to 136 atoms): 45 to 1,518 s each on 16 vCPUs (AMD EPYC, Intel Xeon).", "r²SCAN+rVV10 single point of a slab in our DFT code, 3 runs (40 to 136 atoms): 53 to 838 s each on 16 vCPUs (AMD EPYC).", "HSE06 band edges of FeSe₂, at listed points and over the zone, in our DFT code (6 atoms): 11 s on 16 vCPUs (AMD EPYC)."]}